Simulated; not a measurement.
{"formula": "Li2RhSi2", "space_group": "R-3m", "property": "plasma frequency and Fermi velocity", "method": {"name": "r²SCAN", "program": "The DFT code and BoltzTraP2 26.3.1", "known_error": "In our tests on 28 metals, its plasma frequencies missed the measured ones by 13% in the median and were mostly too high, most of all in the magnets Fe and FeSn, at 1.7 and 2.6 times the measured."}, "notes": ["BoltzTraP2 interpolated the bands from 366 irreducible k-points. The sums over the Fermi surface are at 300 K, without spin–orbit coupling. The plasma frequency is Drude's, unscreened. All electrons are taken to have one mean free path λ, which isn't calculated. Correlations that make electrons heavier are left out."], "values": {"plasma_frequency_eV": 6.16, "rms_fermi_velocity_1e5_m_per_s": 8.93, "resistivity_times_mean_free_path_1e-16_ohm_m2": 12.2, "lowest_plasma_frequency_eV": 5.55, "highest_plasma_frequency_eV": 6.44, "resistivity_times_mean_free_path_along_best_axis_1e-16_ohm_m2": 11.2, "resistivity_times_mean_free_path_along_worst_axis_1e-16_ohm_m2": 14.9}, "structure": {"cell": {"a": 4.05, "c": 13.099}, "sites": [["Li", "6c", 0, 0, 0.1979], ["Rh", "3a", 0, 0, 0], ["Si", "6c", 0, 0, 0.3992]], "relaxed_in": "r²SCAN", "starting_structure": "a guess, made by putting other elements into another crystal's structure, and relaxing or resizing it with learned potentials"}, "ground_state": {"method": "r²SCAN", "program": "dft", "energy_above_hull_meV_per_atom": 18, "magnetic_order": "none"}, "notes_on_the_results": {"notes": ["The plasma frequency is 6.44 eV in the ab plane and 5.55 along c, with a root mean square of 6.16. On their own k-mesh, these sums have 0.23 states per eV and atom at the Fermi level.", "The resistivity times λ is 11.2 × 10⁻¹⁶ Ω m² in the ab plane and 14.9 along c, with a harmonic mean of 12.2."]}, "run_times": {"this_property": ["r²SCAN single point with band energies, 3 runs (5 atoms, 700 k-points): from 6 s (bands at 165 k-points) to 7 s (bands at 366 k-points) on 4 vCPUs, summing to 19 s.", "BoltzTraP2, band interpolation and Boltzmann transport, 2 runs (5 atoms, 3 bands): 5 s (165 irreducible k-points) and 5 s (366 irreducible k-points) on 4 vCPUs (AMD EPYC).", "Together these used 1.9 vCPU-minutes."]}}